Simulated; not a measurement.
{"formula": "ScMnGa2", "space_group": "Cmcm", "property": "plasma frequency and Fermi velocity", "method": {"name": "r²SCAN", "program": "The DFT code and BoltzTraP2 26.3.1", "known_error": "In our tests on 28 metals, its plasma frequencies missed the measured ones by 13% in the median and were mostly too high, most of all in the magnets Fe and FeSn, at 1.7 and 2.6 times the measured."}, "notes": ["BoltzTraP2 interpolated the bands from 261 irreducible k-points. The sums over the Fermi surface are at 300 K, without spin–orbit coupling. The plasma frequency is Drude's, unscreened. All electrons are taken to have one mean free path λ, which isn't calculated. Correlations that make electrons heavier are left out.", "These are the figures of the magnetic order that is given, and can change much with that order.", "The remaining notes are on the crystal's structure and ground state.", "r²SCAN can give a metal moments that are too large, or that the real one lacks, and can choose the wrong order."], "structure": {"cell": {"a": 4.193, "b": 10.255, "c": 6.29}, "sites": [["Sc", "4c", 0, 0.0748, 0.25], ["Mn", "4c", 0, 0.7919, 0.25], ["Ga", "8f", 0, 0.3759, 0.0507]], "relaxed_in": "r²SCAN", "starting_structure": "a guess, made by putting other elements into another crystal's structure, and relaxing or resizing it with learned potentials"}, "values": {"plasma_frequency_eV": 3.82, "rms_fermi_velocity_1e5_m_per_s": 4.38, "resistivity_times_mean_free_path_1e-16_ohm_m2": 15.7, "lowest_plasma_frequency_eV": 3.38, "highest_plasma_frequency_eV": 4.28, "resistivity_times_mean_free_path_along_best_axis_1e-16_ohm_m2": 11.5, "resistivity_times_mean_free_path_along_worst_axis_1e-16_ohm_m2": 22.4, "spin_polarisation_of_current_percent": 2}, "ground_state": {"method": "r²SCAN", "program": "dft", "energy_above_hull_meV_per_atom": 3, "magnetic_order": "ferromagnetic"}, "notes_on_the_results": {"notes": ["The plasma frequency is 4.28 eV along c, 3.76 along a and 3.38 along b, with a root mean square of 3.82.", "The resistivity times λ is 11.5 × 10⁻¹⁶ Ω m² along c, 16.9 along a and 22.4 along b, with a harmonic mean of 15.7.", "The mean plasma frequency is 2.73 eV for the majority spin and 2.68 eV for the minority spin, which add in squares. In these sums the two spins have 0.16 and 0.33 states per eV and atom, with root-mean-square velocities of 5.48 and 3.74 × 10⁵ m/s. With one relaxation time, the current's spin polarisation is 2%, in favour of the majority spin."]}, "run_times": {"this_property": ["r²SCAN single point with band energies, 3 runs (8 atoms, 672 k-points, spin-polarised): from 13 s (bands at 108 k-points) to 25 s (bands at 320 k-points) on 16 vCPUs (AMD EPYC), summing to 58 s.", "BoltzTraP2, band interpolation and Boltzmann transport, 2 runs (8 atoms, 12 bands): 9 s (108 irreducible k-points) and 9 s (261 irreducible k-points) on 4 vCPUs (AMD EPYC).", "Together these used 17 vCPU-minutes."]}}